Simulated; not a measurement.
{"series": "Light impurities in RhAl, at Rh vacancies", "what_changes": "the guest", "about": "These values are gathered from the members' own records, and the series may have further members that aren't given here. A pair of members is compared in the methods that have both. The methods disagree on it if two put it in opposite orders, each by more than any stated margin, and it's otherwise too close to tell if one is within that margin. Signs are counted likewise. A percentage is null where the mean size is within the margin. Agreement between methods doesn't show that they're right.", "quantities": [{"quantity": "the static solution energy from the guest's element, with the removed atom going to its own pure element, in eV", "methods_and_checks": ["Calculated in VASP, in an ideal crystal, at r²SCAN's structures, which began from learned potentials' searches. The other methods are single points. We found no sound measurement for this sort of guest and host, so these values are unchecked."], "members": [{"member": "H", "note": "The guest's element is taken as H₂ gas. Its own record lists a doubt.", "r²SCAN": 2.51, "r²SCAN+rVV10": 2.53, "PBEsol": 2.25, "RPBE": 2.42}, {"member": "He", "note": "The guest's element is taken as He gas. Its own record lists a doubt.", "r²SCAN": 3.54, "r²SCAN+rVV10": 3.56, "PBEsol": 3.29, "RPBE": 3.37}, {"member": "B", "note": "The guest's element is taken as α-rhombohedral B. Its own record lists a doubt.", "r²SCAN": 4.59, "r²SCAN+rVV10": 4.57, "PBEsol": 4.29, "RPBE": 4.19}, {"member": "C", "note": "The guest's element is taken as diamond, which is not its standard state. Its own record lists a doubt.", "r²SCAN": 5.14, "r²SCAN+rVV10": 5.21, "PBEsol": 5.0, "RPBE": 4.66}, {"member": "N", "note": "The guest's element is taken as N₂ gas. Its own record lists a doubt.", "r²SCAN": 2.53, "r²SCAN+rVV10": 2.45, "PBEsol": 2.3, "RPBE": 2.69}, {"member": "O", "note": "The guest's element is taken as O₂ gas. Its own record lists a doubt.", "r²SCAN": -0.1, "r²SCAN+rVV10": -0.18, "PBEsol": -0.23, "RPBE": 0.17}, {"member": "F", "note": "The guest's element is taken as F₂ gas. Its own record lists a doubt.", "r²SCAN": 0.07, "r²SCAN+rVV10": 0.03, "PBEsol": 0.02, "RPBE": 0.23}, {"member": "P", "note": "The guest's element is taken as P₂ gas, which is not its standard state. Its own record lists a doubt.", "r²SCAN": 2.87, "r²SCAN+rVV10": 2.67, "PBEsol": 2.15, "RPBE": 2.68}, {"member": "S", "note": "The guest's element is taken as S₂ gas, which is not its standard state. Its own record lists a doubt.", "r²SCAN": 3.47, "r²SCAN+rVV10": 3.3, "PBEsol": 2.7, "RPBE": 3.19}, {"member": "Cl", "note": "The guest's element is taken as Cl₂ gas. Its own record lists a doubt.", "r²SCAN": 4.83, "r²SCAN+rVV10": 4.69, "PBEsol": 4.21, "RPBE": 4.61}, {"member": "Ar", "note": "The guest's element is taken as Ar gas. Its own record lists a doubt.", "r²SCAN": 9.15, "r²SCAN+rVV10": 9.03, "PBEsol": 8.34, "RPBE": 8.75}, {"member": "Br", "note": "The guest's element is taken as Br₂ gas, which is not its standard state. Its own record lists a doubt.", "r²SCAN": 6.2, "r²SCAN+rVV10": 6.03, "PBEsol": 5.32, "RPBE": 5.78}, {"member": "I", "note": "The guest's element is taken as I₂ gas, which is not its standard state. Its own record lists a doubt.", "r²SCAN": 8.1, "r²SCAN+rVV10": 7.89, "PBEsol": 7.0, "RPBE": 7.46}], "agreement": {"margin": 0.03, "all methods": {"on_each_member's_sign": {"agree": 11, "disagree": 1, "too_close_to_tell": 1}, "on_each_pair's_order": {"agree": 74, "disagree": 4}}, "r²SCAN+rVV10 against r²SCAN": {"on_each_member's_sign": {"agree": 12, "disagree": 0, "too_close_to_tell": 1}, "on_each_pair's_order": {"agree": 77, "disagree": 0, "too_close_to_tell": 1}, "mean_difference": -0.0862, "mean_absolute_difference_as_percent_of_the_mean_size": 2.5, "mean_absolute_difference_in_changes_between_members_as_percent_of_their_mean_size": 3.4}, "PBEsol against r²SCAN": {"on_each_member's_sign": {"agree": 12, "disagree": 0, "too_close_to_tell": 1}, "on_each_pair's_order": {"agree": 74, "disagree": 3, "too_close_to_tell": 1}, "mean_difference": -0.482, "mean_absolute_difference_as_percent_of_the_mean_size": 11.8, "mean_absolute_difference_in_changes_between_members_as_percent_of_their_mean_size": 12.7}, "RPBE against r²SCAN": {"on_each_member's_sign": {"agree": 12, "disagree": 1}, "on_each_pair's_order": {"agree": 76, "disagree": 0, "too_close_to_tell": 2}, "mean_difference": -0.208, "mean_absolute_difference_as_percent_of_the_mean_size": 7.3, "mean_absolute_difference_in_changes_between_members_as_percent_of_their_mean_size": 10.1}}}, {"quantity": "the static binding energy of an interstitial guest to the vacancy, positive where they attract, in eV", "methods_and_checks": ["Calculated in VASP, in an ideal crystal, at r²SCAN's structures, which began from learned potentials' searches. The other methods are single points. We found no sound measurement for this sort of guest and host, so these values are unchecked."], "members": [{"member": "H", "note": "Its own record lists a doubt.", "r²SCAN": 0.87, "r²SCAN+rVV10": 0.89, "PBEsol": 0.81, "RPBE": 0.76}, {"member": "He", "note": "Its own record lists a doubt.", "r²SCAN": 3.97, "r²SCAN+rVV10": 4.04, "PBEsol": 3.96, "RPBE": 3.81}, {"member": "B", "note": "Its own record lists a doubt.", "r²SCAN": 1.41, "r²SCAN+rVV10": 1.55, "PBEsol": 1.48, "RPBE": 1.17}, {"member": "C", "note": "Its own record lists a doubt.", "r²SCAN": 1.31, "r²SCAN+rVV10": 1.36, "PBEsol": 1.19, "RPBE": 1.15}, {"member": "N", "note": "Its own record lists a doubt.", "r²SCAN": 2.39, "r²SCAN+rVV10": 2.45, "PBEsol": 2.25, "RPBE": 2.15}, {"member": "O", "note": "Its own record lists a doubt.", "r²SCAN": 2.38, "r²SCAN+rVV10": 2.47, "PBEsol": 2.47, "RPBE": 2.13}, {"member": "F", "note": "Its own record lists a doubt.", "r²SCAN": 2.74, "r²SCAN+rVV10": 2.83, "PBEsol": 2.95, "RPBE": 2.68}, {"member": "P", "note": "Its own record lists a doubt.", "r²SCAN": 4.01, "r²SCAN+rVV10": 4.19, "PBEsol": 4.07, "RPBE": 3.54}, {"member": "S", "note": "Its own record lists a doubt.", "r²SCAN": 3.63, "r²SCAN+rVV10": 3.78, "PBEsol": 3.69, "RPBE": 3.28}, {"member": "Cl", "note": "Its own record lists a doubt.", "r²SCAN": 4.34, "r²SCAN+rVV10": 4.49, "PBEsol": 4.37, "RPBE": 4.0}, {"member": "Ar", "note": "Its own record lists a doubt.", "r²SCAN": 6.19, "r²SCAN+rVV10": 6.32, "PBEsol": 6.15, "RPBE": 5.85}, {"member": "Br", "note": "Its own record lists a doubt.", "r²SCAN": 5.24, "r²SCAN+rVV10": 5.43, "PBEsol": 5.32, "RPBE": 4.82}, {"member": "I", "note": "Its own record lists a doubt.", "r²SCAN+rVV10": 6.62, "PBEsol": 6.41, "RPBE": 5.75}]}]}